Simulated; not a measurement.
{"material": "I4/mcm Ta₂Ni(101) on Pnma CaH₂(011)", "family": "metals on semiconductors and insulators", "design": {"substrate": "CaH2", "film": "Ta2Ni", "fit": 1}, "method": "One abrupt interface between two stoichiometric slabs in vacuum, at 0 K, with the film strained to the substrate. Indices are on the axes of each space group's standard setting. Each crystal was relaxed beforehand in r²SCAN+rVV10 in VASP. The learned potential PET-MAD ranked its faces and endings, and with D3 chose the arrangement, and but for magnetic metals and some other magnets set the film's thinning and inner displacements and each slab's far face, which DFT holds as they are. r²SCAN+rVV10 in our DFT code (PAW, 480 eV, dipole correction) relaxed up to 6 Å on each side of the interface, and the same atoms of each slab alone, for up to three pairs of endings. The values are those of the pair with the highest work of separation less the cost of its two cuts, which is the potential's less what the bare slabs gain in DFT. Band edges are those of the unstrained bulk crystals in HSE06, plus any spin–orbit shift from r²SCAN in VASP, lined up by the atoms' potentials in each slab's middle, and followed to the interface along any field there.", "check_against_measurements": {"summary": "The barriers were compared with published measurements on 249 pairs, whatever face was measured and with a pair's two barriers related by its measured gap, and were 0.45 eV off for electrons and 0.53 for holes (root mean square), with the largest misses on wide gaps. Their differences between two substrates under one metal beat predicting none, though for electrons only narrowly without the gaps of over 5 eV, but those between two metals on one substrate didn't: they were 0.44 eV off against 0.38, though 70% of those measured at 0.2 eV or more had the right sign. The works were compared with those of 62 pairs, mostly from liquid drops on ceramics or glass and then raised by 28% (the median by which the solid metals' calculated surface energies exceed their liquids' measured surface tensions), and were 0.76 J/m² too high on average, most of all on nitrides, SiC and diamond, and their differences were worse than predicting none (1.04 against 0.54 J/m²). The dipole is unchecked. Where two metals' barriers were calculated to differ by 0.65 eV or more, the measured difference was typically a third of that, so a ranking of metals is the calculation's, and may not hold in real contacts. The 25 electron barriers that were calculated at 0.6 eV or less, with 1.5 eV or more for holes, were 0.5 eV too low on average. About a fifth of the library was added after this comparison: most of its magnets, ordered alloys and semimetals, every crystal of over 24 atoms, and those with Pr, Nd or a noble gas. Eleven electron barriers with those metals, seven of them Cr's, were then 0.77 eV off, or 0.43 without Cr on BN, which was 2.2 eV too low. Three more were stopped unfinished.", "properties": {"electron barrier": {"bar": "missed, with an error in a change of substrate of 0.63 eV, against a bar of 0.40 and 1.31 for predicting no change", "least_change_taken_as_resolved": "0.65 eV"}, "hole barrier": {"bar": "missed, with an error in a change of substrate of 0.80 eV, against a bar of 0.40 and 1.71 for predicting no change", "least_change_taken_as_resolved": "0.8 eV"}}, "failed": {"a barrier's change between two metals on one substrate": "an error of 0.44 eV, against a bar of 0.40 and 0.38 for predicting no change", "work of separation": "an error in a change of 1.04 J/m², against a bar of 0.45 and 0.54 for predicting no change"}}, "known_limit": "Against measurements of liquid metals on crystals with a gap, this method's works of separation did worse than predicting no change. They are those of ideal, clean faces, and can be many times the measured ones, above all on diamond, SiC and nitrides.", "warnings": ["Nothing tests how far the two crystals would react in time, or whether this interface could be grown. Other faces, endings or oxygen contents can give very different values."], "caution": "Some of these results are doubtful; see the notes after them.", "substrate": {"formula": "CaH2", "space_group": "Pnma", "lattice_lengths_A": [5.885, 3.543, 6.763], "face": "(011)", "cells_in_the_ending": 1, "outer_planes_before_relaxing": "H₂, Ca₂H₂ at 0.8 Å, Ca₂H₂ at 1.8 Å, H₂ at 2.7 Å", "on_the_relaxed_bare_face": "each element's outermost atom lies at a depth of 0.0 Å for H and 0.7 Å for Ca", "hse06_gap_eV": 4.13, "r2scan_rvv10_gap_without_spin_orbit_coupling_eV": 3.54, "spin_orbit_coupling_included": false, "bare_ionisation_energy_eV": 5.62, "bare_electron_affinity_eV": 1.49}, "film": {"formula": "Ta2Ni", "space_group": "I4/mcm", "lattice_lengths_A": [6.167, 6.167, 4.831], "face": "(101)", "cells_in_the_ending": 1, "outer_planes_before_relaxing": "Ta, Ni at 0.3 Å, Ta at 0.7 Å, Ta at 1.9 Å", "on_the_relaxed_bare_face": "each element's outermost atom lies at a depth of 0.0 Å for Ta and 0.2 Å for Ni", "note": "The lattice lengths are the unstrained crystal's, and the bare levels the strained film's.", "bare_work_function_eV": 4.49}, "fit": "2 cells of Ta₂Ni(101) on 1 of CaH₂(011), with [010] along [100], in 44.9 Å² and 114 atoms; the film is strained by −2.5% and −4.6% in the plane and +3.0% along its normal", "values": {"electron_barrier_eV": 0.84, "hole_barrier_eV": 3.29, "work_of_separation_J_per_m2": 2.27, "shortest_distance_across_A": 1.9, "interface_dipole_eV": 2.16}, "standard_errors": {}, "definitions": {"electron_barrier_eV": "The substrate's conduction edge less the Fermi level.", "hole_barrier_eV": "The Fermi level less the substrate's valence edge.", "work_of_separation_J_per_m2": "The energy to part the interface into two relaxed slabs, with the film still strained.", "shortest_distance_across_A": "The shortest distance between an atom of the substrate and one of the film.", "interface_dipole_eV": "How far joining raises the film's levels against the substrate's, from where a common vacuum level puts them."}, "search": ["the learned potential PET-MAD, with D3's dispersion, relaxed 48 placings of 3 pairs of endings, and has a work of separation of 2.42 J/m² for this one", "CaH₂ ends, before relaxing and in one cell of its face, in H₂, Ca₂H₂ at 0.8 Å, Ca₂H₂ at 1.8 Å, H₂ at 2.7 Å", "Ta₂Ni ends, before relaxing and in one cell of its face, in Ta, Ni at 0.3 Å, Ta at 0.7 Å, Ta at 1.9 Å"], "other_endings": ["in the same DFT with Ta₂Ni ending in Ni, Ta at 0.3 Å, Ta at 1.6 Å, Ni at 1.9 Å, which ranks 0.50 J/m² behind: electron barrier 1.21 eV, hole barrier 2.92 eV, dipole +1.33 eV and work of separation 2.16 J/m², with a bare work function of 4.02 eV for Ta₂Ni and Ni–H nearest across (its joined cell's furthest atom, of H, moved 0.63 Å)", "in the same DFT with Ta₂Ni ending in Ta, Ta at 1.2 Å, Ni at 1.6 Å, Ta at 1.9 Å, which ranks 0.68 J/m² behind: electron barrier 1.15 eV, hole barrier 2.98 eV, dipole +0.74 eV and work of separation 1.99 J/m², with a bare work function of 3.38 eV for Ta₂Ni and Ta–H nearest across (its joined cell's furthest atom, of H, moved 1.16 Å)"], "bonding": "shortest distance across 1.90 Å (Ta–H, the film's atom first); contacts within 1.17 times their covalent radii and 0.7 Å of both atoms' shortest: Ta–H 13.4 per nm² at 1.90–2.00 Å, Ni–Ca 4.5 per nm² at 2.73–2.94 Å", "structure": {"cell_A": [[5.885, 0.0, 0.0], [0.0, 7.635, 0.0], [0.0, 0.0, 44.8]], "symbols": "H H H H Ca Ca Ca Ca H H H H H H H H Ca Ca Ca Ca H H H H H H H H Ca Ca Ca Ca H H H H H H H H Ca Ca Ca Ca H H H H H H H H Ca Ca Ca Ca H H H H H H H H Ca Ca Ca Ca H H H H Ta Ni Ta Ta Ni Ta Ta Ni Ta Ta Ni Ta Ta Ni Ta Ta Ni Ta Ta Ni Ta Ta Ni Ta Ta Ni Ta Ta Ni Ta Ta Ni Ta Ta Ni Ta Ta Ni Ta Ta Ni Ta", "substrate_atoms": 72, "positions_from_the_learned_potential_A": [[5.41, 2.23, 6.68], [3.4, 6.04, 6.68], [0.93, 4.42, 7.16], [2.02, 0.6, 7.16], [4.27, 0.44, 7.41], [4.55, 4.26, 7.41], [1.36, 2.46, 8.18], [1.59, 6.28, 8.18], [5.24, 6.22, 8.3], [3.59, 2.4, 8.3], [0.0, 0.92, 9.23], [2.94, 4.73, 9.22], [5.69, 3.83, 9.57], [3.14, 0.02, 9.58], [0.9, 6.16, 10.35], [2.05, 2.35, 10.35], [4.3, 2.13, 10.48], [4.53, 5.95, 10.48], [1.55, 4.28, 11.33], [1.39, 0.46, 11.33], [5.03, 0.24, 11.5], [3.8, 4.06, 11.5], [0.16, 2.59, 12.24], [2.78, 6.41, 12.24], [5.73, 5.52, 12.71], [3.1, 1.7, 12.71], [0.85, 0.22, 13.49], [2.1, 4.03, 13.49], [4.35, 3.79, 13.61], [4.47, 7.61, 13.61], [1.53, 5.96, 14.48], [1.41, 2.14, 14.48], [5.04, 1.9, 14.6], [3.79, 5.72, 14.6], [0.16, 4.23, 15.38], [2.78, 0.42, 15.38], [5.73, 7.16, 15.85], [3.1, 3.34, 15.85], [0.85, 1.86, 16.63], [2.1, 5.68, 16.63], [4.35, 5.44, 16.75], [4.47, 1.62, 16.75], [1.53, 7.6, 17.62], [1.41, 3.79, 17.62], [5.04, 3.55, 17.74], [3.79, 7.36, 17.74], [0.16, 5.88, 18.52], [2.78, 2.06, 18.52], [5.73, 1.17, 18.99], [3.1, 4.99, 18.99], [0.85, 3.52, 19.77], [2.09, 7.34, 19.79], [4.36, 7.14, 19.88], [4.47, 3.32, 19.87], [1.54, 1.65, 20.7], [1.41, 5.43, 20.68], [5.03, 5.25, 20.85], [3.8, 1.43, 20.86], [0.1, 7.59, 21.73], [2.85, 3.75, 21.74], [5.59, 2.97, 22.15], [3.28, 6.79, 22.13], [0.78, 5.21, 22.8], [2.16, 1.47, 22.82], [4.31, 1.27, 23.01], [4.51, 5.04, 22.98], [1.34, 3.29, 23.88], [1.53, 7.11, 23.63], [5.54, 6.92, 24.93], [3.56, 3.22, 25.06], [0.29, 1.31, 24.14], [2.66, 5.16, 24.16], [3.01, 0.84, 38.12], [5.07, 2.31, 37.98], [0.1, 7.6, 37.5], [4.11, 6.13, 36.29], [5.04, 3.78, 35.95], [4.13, 1.47, 35.66], [0.1, 7.6, 34.36], [5.08, 5.25, 34.03], [0.11, 2.91, 33.68], [4.13, 1.42, 32.42], [5.05, 6.71, 32.08], [1.19, 0.55, 31.74], [0.11, 2.88, 30.45], [5.08, 0.54, 30.15], [0.12, 5.82, 29.81], [1.19, 0.51, 28.53], [5.02, 1.99, 28.14], [4.14, 7.25, 27.97], [0.09, 5.85, 26.53], [5.12, 3.48, 26.07], [5.86, 0.98, 25.98], [0.07, 4.66, 38.12], [2.13, 6.13, 37.98], [3.04, 3.78, 37.5], [1.17, 2.31, 36.29], [2.1, 7.6, 35.95], [1.19, 5.28, 35.66], [3.04, 3.78, 34.36], [2.14, 1.44, 34.03], [3.06, 6.73, 33.68], [1.19, 5.24, 32.42], [2.11, 2.89, 32.08], [4.13, 4.37, 31.74], [3.05, 6.69, 30.49], [2.13, 4.34, 30.12], [3.05, 2.01, 29.8], [4.15, 4.32, 28.55], [2.08, 5.8, 28.17], [1.16, 3.45, 27.79], [3.07, 2.0, 26.57], [2.25, 7.35, 26.28], [3.02, 4.98, 26.01]], "relaxed_positions_A": [[5.41, 2.23, 6.68], [3.4, 6.04, 6.68], [0.93, 4.42, 7.16], [2.02, 0.6, 7.16], [4.27, 0.44, 7.41], [4.55, 4.26, 7.41], [1.36, 2.46, 8.18], [1.59, 6.28, 8.18], [5.24, 6.22, 8.3], [3.59, 2.4, 8.3], [0.0, 0.92, 9.23], [2.94, 4.73, 9.22], [5.69, 3.83, 9.57], [3.14, 0.02, 9.58], [0.9, 6.16, 10.35], [2.05, 2.35, 10.35], [4.3, 2.13, 10.48], [4.53, 5.95, 10.48], [1.55, 4.28, 11.33], [1.39, 0.46, 11.33], [5.03, 0.24, 11.5], [3.8, 4.06, 11.5], [0.16, 2.59, 12.24], [2.78, 6.41, 12.24], [5.73, 5.52, 12.71], [3.1, 1.7, 12.71], [0.85, 0.22, 13.49], [2.1, 4.03, 13.49], [4.35, 3.79, 13.61], [4.47, 7.61, 13.61], [1.53, 5.96, 14.48], [1.41, 2.14, 14.48], [5.04, 1.9, 14.6], [3.79, 5.72, 14.6], [0.16, 4.23, 15.38], [2.78, 0.42, 15.38], [5.73, 7.16, 15.85], [3.1, 3.34, 15.85], [0.85, 1.86, 16.63], [2.1, 5.68, 16.63], [4.35, 5.44, 16.75], [4.47, 1.62, 16.75], [1.53, 7.6, 17.62], [1.41, 3.79, 17.62], [5.04, 3.55, 17.74], [3.79, 7.36, 17.74], [0.16, 5.88, 18.52], [2.78, 2.06, 18.52], [5.73, 1.17, 18.99], [3.1, 4.99, 18.99], [0.85, 3.51, 19.76], [2.08, 7.33, 19.77], [4.35, 7.12, 19.9], [4.47, 3.3, 19.89], [1.53, 1.64, 20.73], [1.4, 5.42, 20.72], [5.03, 5.23, 20.84], [3.78, 1.42, 20.84], [0.1, 7.53, 21.69], [2.85, 3.71, 21.69], [5.59, 2.94, 22.09], [3.22, 6.74, 22.07], [0.77, 5.18, 22.82], [2.12, 1.45, 22.83], [4.28, 1.29, 23.01], [4.49, 5.04, 23.0], [1.25, 3.23, 23.94], [1.54, 7.08, 23.69], [5.56, 6.81, 24.99], [3.09, 3.2, 25.07], [0.25, 1.22, 24.16], [2.68, 5.15, 24.19], [3.09, 0.89, 38.22], [5.15, 2.36, 38.09], [0.18, 7.65, 37.6], [4.19, 6.18, 36.4], [5.12, 3.83, 36.06], [4.21, 1.52, 35.77], [0.18, 7.65, 34.46], [5.16, 5.3, 34.13], [0.19, 2.96, 33.78], [4.21, 1.47, 32.53], [5.13, 6.76, 32.19], [1.27, 0.6, 31.85], [0.17, 2.89, 30.55], [5.18, 0.55, 30.22], [0.19, 5.83, 29.89], [1.24, 0.52, 28.49], [5.08, 1.98, 28.23], [4.17, 7.24, 28.03], [0.15, 5.79, 26.65], [5.27, 3.47, 26.2], [5.68, 0.85, 25.99], [0.14, 4.71, 38.22], [2.21, 6.18, 38.09], [3.12, 3.83, 37.6], [1.25, 2.36, 36.4], [2.18, 7.65, 36.06], [1.27, 5.33, 35.77], [3.12, 3.83, 34.46], [2.22, 1.49, 34.13], [3.14, 6.78, 33.78], [1.27, 5.28, 32.53], [2.19, 2.94, 32.19], [4.21, 4.42, 31.85], [3.11, 6.71, 30.56], [2.23, 4.35, 30.21], [3.11, 2.0, 29.87], [4.23, 4.32, 28.58], [2.15, 5.8, 28.25], [1.25, 3.43, 27.94], [3.12, 2.02, 26.6], [2.31, 7.33, 26.29], [3.06, 4.89, 26.04]], "largest_force_eV_per_A": 0.044}, "notes_on_the_results": {"warnings": ["The joined cell has rearranged, moving an atom of H in CaH₂ by 1.3 Å, and another search could end elsewhere.", "The crystals have begun to react or mix, and the values include that. These atoms have lost at least half of their shortest bonds to their own crystal, and are bonded to the other: 1 H of CaH₂ (from Ca to Ta)."]}, "run_times": ["structure search with the learned potential PET-MAD and D3 (114 atoms): 225 s on 16 vCPUs (Intel Xeon).", "r²SCAN+rVV10 potentials and edges of a bulk crystal in our DFT code (12 atoms): 4 s on 16 vCPUs (AMD EPYC).", "HSE06 band edges of a bulk crystal in our DFT code (12 atoms): 5 s on 16 vCPUs (AMD EPYC).", "r²SCAN+rVV10 relaxation of a slab in our DFT code, 7 runs (42 to 114 atoms): 36 to 274 s each on 16 vCPUs (AMD EPYC, Intel Xeon).", "r²SCAN+rVV10 single point of a slab in our DFT code, 7 runs (42 to 114 atoms): 35 to 206 s each on 16 vCPUs (AMD EPYC, Intel Xeon)."]}